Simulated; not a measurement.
{"material": "amorphous Ge₂₃Sb₂₂Se₃₅.₈Te₁₉.₂", "family": "chalcogenide glasses", "design": {"Ge": 23, "As": 0, "Sb": 22, "Si": 0, "Ga": 0, "chalcogens": {"Se": 65, "Te": 35}}, "nominal_atomic_percent": {"Ge": 23, "Sb": 22, "Se": 35.75, "Te": 19.25}, "method": "One small cell of this glass, which a learned potential quenched from the melt. r²SCAN-D3 in the DFT code relaxed the atoms without spin, in a cell whose volume the potential had set, and HSE06 was run on the result. A gap lies between a cell's highest filled and lowest empty levels at Γ. The gap without tail states leaves about four orbitals per hundred atoms out of each band. The formation energy is from the elements' crystals, with no correction. The quench is many orders of magnitude faster than any real melt's, and the glass has no hydrogen or pores, so a deposited film may be denser or lighter. This composition may crystallise or unmix when it is really melted. In tests r²SCAN-D3 lowered the potential's resting cells by 20 to 75 meV/atom, so the potential's structures are approximate.", "check_against_measurements": "None of these values has been checked against measurements.", "atoms_in_the_cell": {"Ge": 19, "Sb": 18, "Se": 29, "Te": 16}, "shows_crystalline_order": false, "formation_energy_ev_per_atom": -0.092, "r2scan_gap_ev": 0.763, "r2scan_gap_without_tail_states_ev": 1.264, "hse06_gap_ev": 1.008, "hse06_gap_without_tail_states_ev": 1.59, "relaxation": {"converged": true, "steps": 17, "energy_change_ev": -2.967, "largest_force_left_ev_per_angstrom": 0.055}, "structure_from_the_learned_potential": {"cubic_cell_side_angstrom": 13.663, "positions_angstrom": {"Ge": [[9.258, 0.677, 0.19], [12.204, 7.68, 10.678], [2.371, 7.237, 10.084], [7.893, 4.506, 8.372], [1.626, 0.117, 5.836], [7.099, 12.304, 11.403], [11.486, 7.196, 6.81], [10.377, 3.041, 6.385], [11.337, 13.641, 3.044], [12.653, 0.518, 7.788], [6.004, 6.833, 9.504], [13.395, 1.272, 0.566], [5.191, 12.503, 5.842], [10.091, 7.979, 3.099], [1.493, 10.426, 11.7], [9.137, 8.673, 12.853], [8.09, 5.443, 12.497], [9.95, 1.942, 9.946], [10.604, 3.693, 1.987]], "Sb": [[3.439, 4.418, 6.859], [3.692, 13.312, 9.445], [7.578, 6.752, 2.453], [7.284, 12.499, 0.402], [3.071, 4.756, 2.814], [5.577, 2.225, 2.221], [1.744, 7.304, 0.135], [1.485, 7.839, 4.618], [8.365, 0.406, 8.31], [8.393, 9.408, 10.271], [8.267, 11.356, 4.536], [13.187, 10.375, 1.519], [12.197, 10.828, 6.501], [2.355, 11.175, 1.726], [13.554, 3.241, 12.349], [5.338, 8.836, 5.702], [2.745, 2.631, 12.218], [2.157, 0.112, 0.214]], "Se": [[3.496, 6.396, 12.009], [5.591, 0.778, 0.076], [5.961, 10.286, 10.935], [8.216, 4.453, 1.152], [0.523, 12.318, 7.841], [7.59, 6.691, 7.558], [2.574, 1.968, 9.74], [11.012, 8.697, 8.886], [3.389, 7.373, 2.189], [3.301, 10.036, 13.23], [4.693, 4.256, 0.785], [9.183, 2.422, 12.187], [2.23, 9.584, 9.624], [13.04, 9.383, 12.232], [9.281, 11.881, 10.48], [6.182, 4.344, 9.982], [12.931, 1.882, 2.847], [0.275, 2.099, 6.592], [6.543, 13.355, 4.101], [7.057, 7.618, 13.614], [3.737, 6.788, 8.073], [9.224, 1.57, 2.472], [1.031, 12.727, 11.643], [13.656, 8.549, 6.763], [4.145, 0.665, 6.998], [10.124, 8.909, 5.389], [12.173, 1.046, 10.072], [6.157, 0.519, 10.196], [10.204, 4.223, 9.036]], "Te": [[1.072, 5.109, 5.343], [7.612, 2.653, 6.532], [9.841, 10.12, 1.352], [12.944, 7.773, 2.734], [6.929, 10.886, 7.113], [11.588, 13.099, 0.082], [10.583, 13.648, 6.153], [0.441, 4.796, 0.948], [2.94, 1.522, 3.034], [6.393, 9.607, 3.191], [10.707, 6.523, 12.613], [3.301, 10.784, 5.273], [5.232, 5.017, 4.768], [10.238, 4.904, 4.379], [13.456, 11.779, 4.085], [0.167, 5.847, 9.793]]}}, "structure_relaxed_by_dft": {"cubic_cell_side_angstrom": 13.663, "positions_angstrom": {"Ge": [[9.194, 0.382, 0.051], [12.118, 7.944, 10.642], [2.266, 7.282, 10.078], [7.642, 4.391, 8.461], [1.949, 0.437, 5.778], [6.898, 12.36, 11.286], [11.749, 7.25, 6.768], [10.401, 3.186, 6.31], [11.243, 13.468, 2.866], [12.678, 0.564, 7.755], [5.893, 6.803, 9.57], [13.377, 1.219, 0.446], [5.805, 12.597, 6.621], [10.445, 7.646, 2.766], [1.532, 10.444, 11.901], [9.004, 8.954, 12.927], [7.989, 5.845, 12.198], [9.782, 1.777, 9.887], [10.763, 3.402, 1.644]], "Sb": [[3.146, 4.597, 6.963], [3.756, 0.055, 9.177], [7.834, 6.538, 2.382], [7.066, 12.382, 0.284], [2.946, 4.503, 3.027], [5.526, 1.909, 2.625], [1.675, 7.222, 0.201], [2.494, 8.47, 3.845], [8.217, 0.263, 8.141], [8.192, 9.502, 10.106], [8.373, 10.912, 4.391], [13.389, 10.367, 1.767], [12.185, 10.753, 6.384], [2.54, 10.947, 2.174], [13.422, 3.311, 12.416], [5.108, 8.865, 5.696], [2.585, 2.692, 12.314], [2.17, 0.106, 0.079]], "Se": [[3.39, 6.34, 11.923], [5.522, 0.739, 0.242], [5.725, 10.447, 10.599], [8.386, 4.625, 0.624], [0.131, 12.156, 7.971], [7.558, 6.587, 7.654], [2.257, 2.036, 9.799], [10.909, 8.921, 8.841], [3.675, 7.066, 1.983], [3.281, 9.957, 13.452], [4.814, 3.896, 1.162], [9.068, 2.188, 12.149], [2.202, 9.634, 9.788], [13.067, 9.387, 12.394], [9.154, 11.911, 10.51], [5.785, 4.3, 9.891], [12.806, 1.78, 2.744], [0.298, 2.231, 6.713], [6.931, 13.136, 4.464], [7.022, 7.753, 0.047], [3.683, 7.049, 8.136], [9.105, 1.52, 2.165], [1.251, 12.738, 11.49], [0.07, 8.737, 6.546], [4.181, 1.204, 6.842], [10.202, 8.455, 5.093], [12.026, 1.002, 10.034], [6.156, 0.791, 10.228], [9.808, 4.157, 9.46]], "Te": [[1.084, 5.494, 5.391], [7.636, 2.606, 6.545], [9.817, 10.13, 1.524], [13.461, 7.757, 2.885], [7.578, 10.073, 7.069], [11.632, 12.945, 0.013], [10.586, 0.348, 6.154], [0.261, 4.859, 1.048], [2.737, 1.442, 3.25], [6.284, 9.448, 3.166], [10.656, 6.806, 12.586], [3.565, 11.173, 6.086], [5.076, 4.892, 4.923], [10.238, 4.644, 3.977], [13.553, 11.95, 4.121], [0.011, 6.046, 9.703]]}}, "run_times": ["a learned potential's quench at 0.5 K/ps in LAMMPS, 4 melts to a run, 4 runs (400 atoms): 6,429 to 6,613 s each on 4 vCPUs (AMD EPYC).", "a learned potential's quench of 6 small cells in LAMMPS (82 atoms): 292 s on 4 vCPUs (AMD EPYC).", "r²SCAN-D3 relaxation, 6 runs (80 to 83 atoms): 157 to 565 s each on 16 vCPUs (AMD EPYC).", "r²SCAN-D3 single point, 6 runs (80 to 83 atoms): 9 to 19 s each on 16 vCPUs (AMD EPYC).", "HSE06 single point, 6 runs (80 to 83 atoms): 44 to 93 s each on 16 vCPUs (AMD EPYC, Intel Xeon)."]}